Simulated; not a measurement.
{"series": "Adsorption of the methylchlorosilanes on amorphous HfO₂ with 6.7 OH per nm², beyond DFT", "what_changes": "the number of Cl", "about": "These values are gathered from the members' own records, and the series may have further members that aren't given here. A pair of members is compared in the methods that have both. The methods disagree on it if two put it in opposite orders, each by more than any stated margin, and it's otherwise too close to tell if one is within that margin. Signs are counted likewise. A percentage is null where the mean size is within the margin. Agreement between methods doesn't show that they're right.", "quantities": [{"quantity": "adsorption energy, in eV", "methods_and_checks": ["Plane-wave PAW DFT, with one adsorbate in a periodic slab's cell. A learned potential proposed the poses, r²SCAN+rVV10 relaxed the best, and the other functionals took its lowest structure, which they relaxed again on metals and left as it was elsewhere, so another form may be lower in them. Each value is for the lowest structure found in which the adsorbate stays whole, counted from the clean slab and the free adsorbate, and is negative for binding. A member that reacted in every start, or in effect in its lowest structure, is missing. Reactions weren't searched for and no barrier was calculated, so a member with no remark on a lower product may be only metastable too. Members can also differ in their cell, as each one's coverage shows, and unlike surfaces in their slab's thickness and in how fully they're ended. The methods beyond DFT are single points on r²SCAN+rVV10's structures. The RPA takes the whole slab and PBEsol's orbitals, and rSE adds renormalised single excitations. A CCSD(T)-corrected value is RPA+rSE's on the slab, or failing that r²SCAN+rVV10's, plus CCSD(T)'s difference from it on a capped cluster."], "members": [{"member": "SiMe3Cl", "note": "0.8 per nm²; Cl bonded to the surface's Hf at 3.07 Å, reaching below the outermost atoms; in r²SCAN+rVV10 its class is unchecked against measurements; in RPA+rSE its class is unchecked against measurements", "RPA+rSE": -0.83, "RPA": -0.64, "r²SCAN+rVV10": -0.86, "rev-vdW-DF2": -0.72, "RPBE-D3": -0.82, "HSE06-D3": -1.03, "ωB97M-V": -0.94}, {"member": "SiCl4", "note": "0.8 per nm²; Cl bonded to the surface's Hf at 2.67 Å, hydrogen-bonded; the search also met a lower product of a reaction, at -2.05 eV in r²SCAN+rVV10; in r²SCAN+rVV10 its class is unchecked against measurements; in RPA+rSE its class is unchecked against measurements", "RPA+rSE": -1.38, "RPA": -1.14, "r²SCAN+rVV10": -1.48, "rev-vdW-DF2": -1.16, "RPBE-D3": -0.89, "HSE06-D3": -1.66, "ωB97M-V": -1.53}], "agreement": {"margin": 0.05, "all methods": {"on_each_member's_sign": {"agree": 2, "disagree": 0}, "on_each_pair's_order": {"agree": 1, "disagree": 0}}, "RPA against RPA+rSE": {"on_each_member's_sign": {"agree": 2, "disagree": 0}, "on_each_pair's_order": {"agree": 1, "disagree": 0}, "mean_difference": 0.215, "mean_absolute_difference_as_percent_of_the_mean_size": 19.5, "mean_absolute_difference_in_changes_between_members_as_percent_of_their_mean_size": 9.1}, "r²SCAN+rVV10 against RPA+rSE": {"on_each_member's_sign": {"agree": 2, "disagree": 0}, "on_each_pair's_order": {"agree": 1, "disagree": 0}, "mean_difference": -0.065, "mean_absolute_difference_as_percent_of_the_mean_size": 5.9, "mean_absolute_difference_in_changes_between_members_as_percent_of_their_mean_size": 12.7}, "rev-vdW-DF2 against RPA+rSE": {"on_each_member's_sign": {"agree": 2, "disagree": 0}, "on_each_pair's_order": {"agree": 1, "disagree": 0}, "mean_difference": 0.165, "mean_absolute_difference_as_percent_of_the_mean_size": 14.9, "mean_absolute_difference_in_changes_between_members_as_percent_of_their_mean_size": 20.0}, "RPBE-D3 against RPA+rSE": {"on_each_member's_sign": {"agree": 2, "disagree": 0}, "on_each_pair's_order": {"agree": 1, "disagree": 0}, "mean_difference": 0.25, "mean_absolute_difference_as_percent_of_the_mean_size": 22.6, "mean_absolute_difference_in_changes_between_members_as_percent_of_their_mean_size": 87.3}, "HSE06-D3 against RPA+rSE": {"on_each_member's_sign": {"agree": 2, "disagree": 0}, "on_each_pair's_order": {"agree": 1, "disagree": 0}, "mean_difference": -0.24, "mean_absolute_difference_as_percent_of_the_mean_size": 21.7, "mean_absolute_difference_in_changes_between_members_as_percent_of_their_mean_size": 14.5}, "ωB97M-V against RPA+rSE": {"on_each_member's_sign": {"agree": 2, "disagree": 0}, "on_each_pair's_order": {"agree": 1, "disagree": 0}, "mean_difference": -0.13, "mean_absolute_difference_as_percent_of_the_mean_size": 11.8, "mean_absolute_difference_in_changes_between_members_as_percent_of_their_mean_size": 7.3}}}]}